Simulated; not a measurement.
{"formula": "RbI3O8", "space_group": "P-4", "property": "Bader charges", "method": {"name": "r²SCAN+rVV10, with Bader's analysis of the density", "program": "our DFT code", "known_error": "In our tests on over 100 crystals, our DFT code's and VASP's mean charges of an element differed by 0.01 e in the median, and by about 0.3 e at most, in perchlorates, where our DFT code's match a calculation with all the electrons."}, "notes": ["A Bader charge is not an oxidation state: in a salt it's usually smaller, and in an alloy it also counts how the atoms share the space.", "Our own script averages the atoms' charges, and gives any maximum of the density on a bond between two like atoms of a non-metal or metalloid to those atoms.", "The values leave out spin–orbit coupling.", "The remaining notes are on the crystal's structure and ground state.", "The gap in r²SCAN+rVV10 is typically 20 to 30% too narrow, by our tests.", "With spin–orbit coupling a gap in r²SCAN+rVV10 is usually too narrow, so it needn't be nearer the real one than the gap without."], "caution": "The crystal's structure or ground state is in some doubt; see the notes after the results.", "structure": {"cell": {"a": 8.157, "c": 6.101}, "sites": [["Rb", "1a", 0, 0, 0], ["Rb", "1c", 0.5, 0.5, 0], ["I", "2g", 0, 0.5, 0.0975], ["I", "4h", 0.2346, 0.26, 0.5932], ["O", "4h", 0.0231, 0.2267, 0.6569], ["O", "4h", 0.1585, 0.6936, 0.1304], ["O", "4h", 0.1469, 0.3859, 0.261], ["O", "4h", 0.2591, 0.4646, 0.6942]], "relaxed_in": "r²SCAN+rVV10", "starting_structure": "a guess, made by putting other elements into another crystal's structure, and relaxing or resizing it with learned potentials"}, "values": {"mean_charges_e": {"Rb": 0.88, "I": 2.69, "O": -1.12}, "mean_basin_volumes_Å3": {"Rb": 23.8, "I": 16.4, "O": 16.2}}, "ground_state": {"method": "r²SCAN+rVV10", "program": "our DFT code", "energy_above_hull_meV_per_atom": 22, "magnetic_order": "none"}, "notes_on_the_results": {"notes": ["The remaining notes are on the crystal's structure and ground state.", "The crystal's relaxation moved far from the starting structure."]}, "run_times": {"this_property": ["Our DFT code, r²SCAN+rVV10 single point with Bader charges (24 atoms, 96 k-points): 26 s on 16 vCPUs (Intel Xeon)."]}}